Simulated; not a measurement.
{"material": "Fm-3m Ag(111) on Cmcm Ta₃N₅(001)", "family": "metals on semiconductors and insulators", "design": {"substrate": "Ta3N5", "film": "Ag", "fit": 1}, "method": "One abrupt interface between two stoichiometric slabs in vacuum, at 0 K, with the film strained to the substrate. Indices are on the axes of each space group's standard setting. Each crystal was relaxed beforehand in r²SCAN+rVV10 in VASP. The learned potential PET-MAD ranked its faces and endings, and with D3 chose the arrangement, and but for magnetic metals and some other magnets set the film's thinning and inner displacements and each slab's far face, which DFT holds as they are. r²SCAN+rVV10 in our DFT code (PAW, 480 eV, dipole correction) relaxed up to 6 Å on each side of the interface, and the same atoms of each slab alone, for up to three pairs of endings. The values are those of the pair with the highest work of separation less the cost of its two cuts, which is the potential's less what the bare slabs gain in DFT. Band edges are those of the unstrained bulk crystals in HSE06, plus any spin–orbit shift from r²SCAN in VASP, lined up by the atoms' potentials in each slab's middle, and followed to the interface along any field there.", "check_against_measurements": {"summary": "The barriers were compared with published measurements on 249 pairs, whatever face was measured and with a pair's two barriers related by its measured gap, and were 0.45 eV off for electrons and 0.53 for holes (root mean square), with the largest misses on wide gaps. Their differences between two substrates under one metal beat predicting none, though for electrons only narrowly without the gaps of over 5 eV, but those between two metals on one substrate didn't: they were 0.44 eV off against 0.38, though 70% of those measured at 0.2 eV or more had the right sign. The works were compared with those of 62 pairs, mostly from liquid drops on ceramics or glass and then raised by 28% (the median by which the solid metals' calculated surface energies exceed their liquids' measured surface tensions), and were 0.76 J/m² too high on average, most of all on nitrides, SiC and diamond, and their differences were worse than predicting none (1.04 against 0.54 J/m²). The dipole is unchecked. Where two metals' barriers were calculated to differ by 0.65 eV or more, the measured difference was typically a third of that, so a ranking of metals is the calculation's, and may not hold in real contacts. The 25 electron barriers that were calculated at 0.6 eV or less, with 1.5 eV or more for holes, were 0.5 eV too low on average. About a fifth of the library was added after this comparison: most of its magnets, ordered alloys and semimetals, every crystal of over 24 atoms, and those with Pr, Nd or a noble gas. Eleven electron barriers with those metals, seven of them Cr's, were then 0.77 eV off, or 0.43 without Cr on BN, which was 2.2 eV too low. Three more were stopped unfinished.", "properties": {"electron barrier": {"bar": "missed, with an error in a change of substrate of 0.63 eV, against a bar of 0.40 and 1.31 for predicting no change", "least_change_taken_as_resolved": "0.65 eV"}, "hole barrier": {"bar": "missed, with an error in a change of substrate of 0.80 eV, against a bar of 0.40 and 1.71 for predicting no change", "least_change_taken_as_resolved": "0.8 eV"}}, "failed": {"a barrier's change between two metals on one substrate": "an error of 0.44 eV, against a bar of 0.40 and 0.38 for predicting no change", "work of separation": "an error in a change of 1.04 J/m², against a bar of 0.45 and 0.54 for predicting no change"}}, "warnings": ["Nothing tests how far the two crystals would react in time, or whether this interface could be grown. Other faces, endings or oxygen contents can give very different values."], "caution": "Some of these results are doubtful; see the notes after them.", "substrate": {"formula": "Ta3N5", "space_group": "Cmcm", "lattice_lengths_A": [3.874, 10.24, 10.272], "face": "(001)", "cells_in_the_ending": 1, "outer_planes_before_relaxing": "TaN, N at 0.6 Å, TaN at 2.0 Å", "on_the_relaxed_bare_face": "each element's outermost atom lies at a depth of 0.0 Å for N and 0.2 Å for Ta", "hse06_gap_eV": 2.24, "r2scan_rvv10_gap_without_spin_orbit_coupling_eV": 1.58, "spin_orbit_coupling_included": true, "bare_ionisation_energy_eV": 5.39, "bare_electron_affinity_eV": 3.15}, "film": {"formula": "Ag", "space_group": "Fm-3m", "lattice_lengths_A": [4.083, 4.083, 4.083], "face": "(111)", "cells_in_the_ending": 1, "outer_planes_before_relaxing": "Ag, Ag at 2.4 Å", "note": "The lattice lengths are the unstrained crystal's, and the bare levels the strained film's.", "bare_work_function_eV": 4.46}, "fit": "8 cells of Ag(111) on 3 of Ta₃N₅(001), with [12-3] along [310], in 59.5 Å² and 160 atoms; the film is strained by +2.4% and +0.7% in the plane and −1.0% along its normal", "values": {"electron_barrier_eV": 0.64, "hole_barrier_eV": 1.59, "work_of_separation_J_per_m2": 1.32, "shortest_distance_across_A": 2.25, "interface_dipole_eV": 0.67}, "standard_errors": {}, "definitions": {"electron_barrier_eV": "The substrate's conduction edge less the Fermi level.", "hole_barrier_eV": "The Fermi level less the substrate's valence edge.", "work_of_separation_J_per_m2": "The energy to part the interface into two relaxed slabs, with the film still strained.", "shortest_distance_across_A": "The shortest distance between an atom of the substrate and one of the film.", "interface_dipole_eV": "How far joining raises the film's levels against the substrate's, from where a common vacuum level puts them."}, "search": ["the learned potential PET-MAD, with D3's dispersion, relaxed 32 placings, and has a work of separation of 1.31 J/m² for this one", "Ta₃N₅ ends, before relaxing and in one cell of its face, in TaN, N at 0.6 Å, TaN at 2.0 Å"], "other_endings": [], "bonding": "shortest distance across 2.25 Å (Ag–N, the film's atom first); contacts within 1.17 times their covalent radii and 0.7 Å of both atoms' shortest: Ag–N 5.0 per nm² at 2.25–2.52 Å, Ag–Ta 11.8 per nm² at 2.75–3.29 Å", "structure": {"cell_A": [[5.811, 5.12, 0.0], [-5.811, 5.12, 0.0], [0.0, 0.0, 50.4]], "symbols": "Ta N N Ta N N N Ta Ta N N Ta N N N Ta Ta N N Ta N N N Ta Ta N N Ta N N N Ta Ta N N Ta N N N Ta Ta N N Ta N N N Ta Ta N N Ta N N N Ta Ta N N Ta N N N Ta Ta N N Ta N N N Ta Ta N N Ta N N N Ta Ta N N Ta N N N Ta Ta N N Ta N N N Ta Ta N N Ta N N N Ta Ta N N Ta N N N Ta Ta N N Ta N N N Ta Ag Ag Ag Ag Ag Ag Ag Ag Ag Ag Ag Ag Ag Ag Ag Ag Ag Ag Ag Ag Ag Ag Ag Ag Ag Ag Ag Ag Ag Ag Ag Ag Ag Ag Ag Ag Ag Ag Ag Ag", "substrate_atoms": 120, "positions_from_the_learned_potential_A": [[1.93, 6.58, 7.5], [-0.0, 7.14, 7.23], [-0.0, 9.94, 7.96], [-0.0, 8.36, 9.06], [1.94, 7.63, 9.17], [0.0, 9.78, 10.57], [-0.0, 7.11, 10.97], [1.94, 6.5, 11.17], [0.0, 8.87, 12.38], [1.94, 8.28, 12.52], [1.94, 5.6, 12.99], [1.94, 7.14, 14.33], [-0.0, 7.81, 14.33], [1.94, 5.6, 15.68], [1.94, 8.28, 16.14], [0.0, 8.87, 16.28], [1.94, 6.49, 17.52], [0.0, 7.08, 17.66], [-0.0, 9.76, 18.12], [-0.0, 8.22, 19.47], [1.94, 7.55, 19.47], [-0.0, 9.76, 20.81], [0.0, 7.08, 21.28], [1.94, 6.49, 21.42], [0.0, 8.87, 22.65], [1.94, 8.28, 22.79], [1.94, 5.6, 23.26], [1.94, 7.14, 24.6], [-0.0, 7.81, 24.6], [1.94, 5.6, 25.95], [1.94, 8.28, 26.42], [0.0, 8.87, 26.56], [1.94, 6.5, 27.76], [0.0, 7.1, 27.95], [-0.0, 9.78, 28.39], [0.01, 8.31, 29.85], [1.94, 7.59, 29.77], [0.04, 9.82, 31.08], [-0.01, 7.07, 31.59], [1.94, 6.51, 31.47], [-1.94, 6.58, 7.5], [1.93, 2.02, 7.23], [1.94, 4.82, 7.96], [1.94, 3.24, 9.06], [-1.94, 7.63, 9.17], [1.94, 4.66, 10.57], [1.94, 1.99, 10.97], [-1.93, 6.5, 11.17], [1.94, 3.75, 12.38], [-1.94, 8.28, 12.52], [-1.94, 5.6, 12.99], [-1.94, 7.14, 14.33], [1.94, 2.69, 14.33], [-1.94, 5.6, 15.68], [-1.94, 8.28, 16.14], [1.94, 3.75, 16.28], [-1.94, 6.49, 17.52], [1.94, 1.96, 17.66], [1.94, 4.64, 18.12], [1.94, 3.1, 19.47], [-1.94, 7.55, 19.47], [1.94, 4.64, 20.81], [1.94, 1.96, 21.28], [-1.94, 6.49, 21.42], [1.94, 3.75, 22.65], [-1.94, 8.28, 22.79], [-1.94, 5.6, 23.26], [-1.94, 7.14, 24.6], [1.94, 2.69, 24.6], [-1.94, 5.6, 25.95], [-1.94, 8.28, 26.42], [1.94, 3.75, 26.56], [-1.93, 6.5, 27.77], [1.94, 1.98, 27.95], [1.94, 4.66, 28.38], [1.94, 3.2, 29.82], [-1.94, 7.6, 29.74], [1.94, 4.72, 31.07], [1.94, 1.98, 31.56], [-1.95, 6.51, 31.44], [-0.0, 1.46, 7.5], [-1.94, 2.02, 7.23], [-1.94, 4.82, 7.96], [-1.94, 3.24, 9.06], [-0.0, 2.51, 9.17], [-1.94, 4.66, 10.57], [-1.94, 1.99, 10.97], [0.0, 1.38, 11.17], [-1.94, 3.75, 12.38], [-0.0, 3.16, 12.52], [0.0, 0.48, 12.99], [0.0, 2.02, 14.33], [-1.94, 2.69, 14.33], [0.0, 0.48, 15.68], [-0.0, 3.16, 16.14], [-1.94, 3.75, 16.28], [-0.0, 1.37, 17.52], [-1.94, 1.96, 17.66], [-1.94, 4.64, 18.12], [-1.94, 3.1, 19.47], [0.0, 2.43, 19.47], [-1.94, 4.64, 20.81], [-1.94, 1.96, 21.28], [-0.0, 1.37, 21.42], [-1.94, 3.75, 22.65], [-0.0, 3.16, 22.79], [0.0, 0.48, 23.26], [0.0, 2.02, 24.6], [-1.94, 2.69, 24.6], [0.0, 0.48, 25.95], [-0.0, 3.16, 26.42], [-1.94, 3.75, 26.56], [0.0, 1.38, 27.77], [-1.94, 1.98, 27.95], [-1.92, 4.66, 28.39], [-1.94, 3.19, 29.85], [0.0, 2.49, 29.74], [-1.98, 4.7, 31.08], [-1.92, 1.95, 31.59], [0.01, 1.39, 31.44], [-2.44, 8.06, 43.17], [3.37, 4.64, 40.84], [1.91, 3.78, 38.51], [-2.45, 8.02, 36.16], [3.34, 4.59, 33.78], [-0.99, 5.5, 43.17], [-0.99, 7.2, 40.84], [-2.44, 6.34, 38.51], [-0.98, 5.45, 36.16], [-0.91, 7.19, 33.95], [0.46, 2.94, 43.17], [0.46, 4.64, 40.84], [-0.99, 3.78, 38.51], [0.47, 2.89, 36.15], [0.49, 4.59, 33.77], [-3.9, 5.5, 43.17], [1.91, 2.08, 40.84], [0.46, 1.22, 38.51], [-3.89, 5.46, 36.14], [1.92, 2.02, 33.85], [-2.44, 2.94, 43.17], [-2.44, 4.64, 40.84], [-3.9, 3.78, 38.51], [-2.41, 2.96, 36.27], [-2.42, 4.58, 33.79], [4.82, 5.5, 43.17], [-0.99, 2.08, 40.84], [3.37, 6.34, 38.51], [4.81, 5.45, 36.16], [-1.07, 2.06, 33.94], [0.46, 8.06, 43.17], [0.46, 9.76, 40.84], [-0.99, 8.9, 38.51], [0.43, 8.08, 36.28], [0.44, 9.71, 33.79], [1.91, 5.5, 43.17], [1.91, 7.2, 40.84], [0.46, 6.34, 38.51], [1.91, 5.4, 36.21], [1.91, 7.2, 34.14]], "relaxed_positions_A": [[1.93, 6.58, 7.5], [-0.0, 7.14, 7.23], [-0.0, 9.94, 7.96], [-0.0, 8.36, 9.06], [1.94, 7.63, 9.17], [0.0, 9.78, 10.57], [-0.0, 7.11, 10.97], [1.94, 6.5, 11.17], [0.0, 8.87, 12.38], [1.94, 8.28, 12.52], [1.94, 5.6, 12.99], [1.94, 7.14, 14.33], [0.0, 7.81, 14.33], [1.94, 5.6, 15.68], [1.94, 8.28, 16.14], [0.0, 8.87, 16.28], [1.94, 6.49, 17.52], [0.0, 7.08, 17.66], [0.0, 9.76, 18.12], [0.0, 8.22, 19.47], [1.94, 7.55, 19.47], [0.0, 9.76, 20.81], [0.0, 7.08, 21.28], [1.94, 6.49, 21.42], [0.0, 8.87, 22.65], [1.94, 8.28, 22.79], [1.94, 5.6, 23.26], [1.94, 7.14, 24.6], [0.0, 7.81, 24.6], [1.94, 5.6, 25.95], [1.94, 8.28, 26.42], [0.0, 8.87, 26.56], [1.94, 6.51, 27.76], [0.0, 7.1, 27.94], [-0.01, 9.77, 28.39], [0.01, 8.31, 29.83], [1.94, 7.58, 29.75], [0.05, 9.8, 31.11], [-0.02, 7.05, 31.58], [1.94, 6.49, 31.47], [-1.94, 6.58, 7.5], [1.93, 2.02, 7.23], [1.94, 4.82, 7.96], [1.94, 3.24, 9.06], [-1.94, 7.63, 9.17], [1.94, 4.66, 10.57], [1.94, 1.99, 10.97], [-1.93, 6.5, 11.17], [1.94, 3.75, 12.38], [-1.94, 8.28, 12.52], [-1.94, 5.6, 12.99], [-1.94, 7.14, 14.33], [1.94, 2.69, 14.33], [-1.94, 5.6, 15.68], [-1.94, 8.28, 16.14], [1.94, 3.75, 16.28], [-1.94, 6.49, 17.52], [1.94, 1.96, 17.66], [1.94, 4.64, 18.12], [1.94, 3.1, 19.47], [-1.94, 7.55, 19.47], [1.94, 4.64, 20.81], [1.94, 1.96, 21.28], [-1.94, 6.49, 21.42], [1.94, 3.75, 22.65], [-1.94, 8.28, 22.79], [-1.94, 5.6, 23.26], [-1.94, 7.14, 24.6], [1.94, 2.69, 24.6], [-1.94, 5.6, 25.95], [-1.94, 8.28, 26.42], [1.94, 3.75, 26.56], [-1.93, 6.51, 27.76], [1.94, 1.97, 27.94], [1.94, 4.66, 28.38], [1.94, 3.21, 29.8], [-1.94, 7.6, 29.72], [1.94, 4.7, 31.1], [1.94, 1.98, 31.54], [-1.95, 6.49, 31.41], [-0.0, 1.46, 7.5], [-1.94, 2.02, 7.23], [-1.94, 4.82, 7.96], [-1.94, 3.24, 9.06], [-0.0, 2.51, 9.17], [-1.94, 4.66, 10.57], [-1.94, 1.99, 10.97], [0.0, 1.38, 11.17], [-1.94, 3.75, 12.38], [0.0, 3.16, 12.52], [0.0, 0.48, 12.99], [0.0, 2.02, 14.33], [-1.94, 2.69, 14.33], [0.0, 0.48, 15.68], [0.0, 3.16, 16.14], [-1.94, 3.75, 16.28], [0.0, 1.37, 17.52], [-1.94, 1.96, 17.66], [-1.94, 4.64, 18.12], [-1.94, 3.1, 19.47], [0.0, 2.43, 19.47], [-1.94, 4.64, 20.81], [-1.94, 1.96, 21.28], [0.0, 1.37, 21.42], [-1.94, 3.75, 22.65], [0.0, 3.16, 22.79], [0.0, 0.48, 23.26], [0.0, 2.02, 24.6], [-1.94, 2.69, 24.6], [0.0, 0.48, 25.95], [0.0, 3.16, 26.42], [-1.94, 3.75, 26.56], [-0.0, 1.39, 27.76], [-1.94, 1.98, 27.94], [-1.92, 4.65, 28.39], [-1.94, 3.19, 29.83], [0.0, 2.48, 29.72], [-1.99, 4.68, 31.11], [-1.91, 1.93, 31.58], [0.02, 1.37, 31.41], [-2.44, 8.11, 43.12], [3.37, 4.69, 40.79], [1.92, 3.83, 38.47], [-2.45, 8.03, 36.14], [3.33, 4.62, 33.77], [-0.99, 5.55, 43.12], [-0.99, 7.25, 40.79], [-2.44, 6.39, 38.47], [-0.98, 5.48, 36.14], [-0.94, 7.22, 33.92], [0.46, 2.99, 43.12], [0.46, 4.69, 40.79], [-0.99, 3.83, 38.47], [0.47, 2.91, 36.13], [0.5, 4.62, 33.77], [-3.89, 5.55, 43.12], [1.92, 2.13, 40.79], [0.46, 1.27, 38.47], [-3.89, 5.48, 36.11], [1.92, 2.04, 33.8], [-2.44, 2.99, 43.12], [-2.44, 4.69, 40.79], [-3.89, 3.83, 38.47], [-2.42, 2.98, 36.23], [-2.41, 4.6, 33.75], [4.82, 5.55, 43.12], [-0.99, 2.13, 40.79], [3.37, 6.39, 38.47], [4.82, 5.48, 36.14], [-1.04, 2.09, 33.91], [0.46, 8.11, 43.12], [0.46, 9.81, 40.79], [-0.99, 8.95, 38.47], [0.44, 8.11, 36.23], [0.44, 9.72, 33.75], [1.92, 5.55, 43.12], [1.92, 7.25, 40.79], [0.46, 6.39, 38.47], [1.92, 5.44, 36.19], [1.92, 7.22, 34.12]], "largest_force_eV_per_A": 0.044}, "notes_on_the_results": {"known_limit": "Against measurements of liquid metals on crystals with a gap, this method's works of separation did worse than predicting no change. They are those of ideal, clean faces, and can be many times the measured ones, above all on diamond, SiC and nitrides. Our DFT code often warns that a k-mesh, which is shifted off Γ, lacks the crystal's symmetry. For 107 bulk crystals with that warning, the HSE06 gaps were within 0.1 eV of VASP's. Its effect on the slabs is untested. "}, "run_times": ["structure search with the learned potential PET-MAD and D3 (160 atoms): 194 s on 16 vCPUs (Intel Xeon).", "r²SCAN+rVV10 potentials and edges of a bulk crystal in our DFT code (16 atoms): 6 s on 16 vCPUs (AMD EPYC).", "HSE06 band edges of a bulk crystal in our DFT code (16 atoms): 13 s on 16 vCPUs (AMD EPYC).", "r²SCAN+rVV10 relaxation of a slab in our DFT code, 3 runs (40 to 160 atoms): 53 to 650 s each on 16 vCPUs (AMD EPYC, Intel Xeon).", "r²SCAN+rVV10 single point of a slab in our DFT code, 3 runs (40 to 160 atoms): 48 to 446 s each on 16 vCPUs (Intel Xeon)."]}